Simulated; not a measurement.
{"formula": "Fr2SbF8", "space_group": "C2/m", "property": "magnetic ground state among collinear orders", "method": {"name": "r²SCAN", "program": "dft", "known_error": "On insulators without a U in our tests, it told rightly whether a magnet has a net moment or is an antiferromagnet in 124 of 135, missed measured ordered moments by 0.4 μB on average, and gave an order to 9 of 22 that really have none."}, "notes": ["The moments are spins alone, and a site's is that within a sphere whose radius is about 0.4 of its atom's shortest bond.", "A label such as F2 counts that element's sites, in the structure's order.", "The values with spin–orbit coupling rest on a further run, with no atom moved and the spins started along c. All the others leave it out.", "Nearly all the compounds of Fr from which the hull is built are copies of like elements' compounds, so a missing competing phase is likelier than usual.", "Where the moments lie on non-metals, the gap in r²SCAN can be far narrower than a hybrid functional's."], "caution": "Some of these results are doubtful; see the notes after them.", "values": {"magnetic_order": "ferromagnetic", "kind_of_order_is_decided_in_this_method": false, "net_moment_μB_per_formula_unit": 1.0, "magnetisation_T": 0.043, "site_moments_μB": {"F2": 0.48}, "with_spin_orbit": {"sizes_of_spin_moments_μB": {"F": {"from": 0.0, "to": 0.48}}, "net_spin_moment_μB_per_formula_unit": 0.99}, "without_it_on_the_same_k_points": {"sizes_of_spin_moments_μB": {"F": {"from": 0.0, "to": 0.48}}, "net_spin_moment_μB_per_formula_unit": 1.0}, "list_of_orders": [{"order": "spins opposed in none of the F2–F2 pairs at 4.15 Å and all at 6.42 Å", "energy_meV_per_magnetic_atom": 0.0}, {"order": "spins opposed in none of the F2–F2 pairs at 4.15 Å and half at 6.42 Å", "energy_meV_per_magnetic_atom": 0.0}, {"order": "parallel spins", "energy_meV_per_magnetic_atom": 0}, {"order": "spins opposed in all of the F2–F2 pairs at 4.15 Å and all at 6.42 Å", "energy_meV_per_magnetic_atom": 0.4}]}, "structure": {"cell": {"a": 12.534, "b": 8.82, "c": 5.33, "beta": 112.41}, "sites": [["Fr", "4i", 0.3247, 0, 0.7117], ["Sb", "2a", 0, 0, 0], ["F", "4i", 0.0887, 0, 0.7827], ["F", "4i", 0.4403, 0, 0.3136], ["F", "8j", 0.0994, 0.1515, 0.2222]], "relaxed_in": "r²SCAN", "starting_structure": "a guess, made by putting other elements into another crystal's structure, with its cell estimated from like compounds, by learned potentials and a fit to DFT's volumes"}, "ground_state": {"method": "r²SCAN", "program": "dft", "energy_above_hull_meV_per_atom": 45}, "notes_on_the_results": {"notes": ["By their coarse meshes of k-points, the list's energies can be several meV off.", "The lowest orders that were compared lie within 1 meV per magnetic atom of each other, so in this method the crystal would order only below about 10 K, if at all, unless other pairs of spins couple more strongly.", "The magnetic order is undecided, since the lowest states are too close to rank with confidence. One of them has opposed spins and no net moment, and the values are for another.", "This is the lowest state found from 13 collinear starts. The list's distances and energies, per magnetic atom, are from rougher runs with fewer k-points, on the structure relaxed from parallel spins. With the full k-points, and relaxed only where that promised a gain, the best other state lies within 0.1 meV per magnetic atom of it. The list leaves out further states, from +0.4 up. The atoms that count as magnetic here are 1/4 of the F."]}}